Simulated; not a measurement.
{"formula": "ZrVS4", "space_group": "C2/m", "property": "plasma frequency and Fermi velocity", "method": {"name": "r²SCAN+rVV10", "program": "The DFT code and BoltzTraP2 26.3.1", "known_error": "In our tests on 28 metals, its plasma frequencies missed the measured ones by 13% in the median and were mostly too high, most of all in the magnets Fe and FeSn, at 1.7 and 2.6 times the measured."}, "notes": ["The sums over the Fermi surface are at 300 K, without spin–orbit coupling. The plasma frequency is Drude's, unscreened. All electrons are taken to have one mean free path λ, which isn't calculated. Correlations that make electrons heavier are left out.", "These are the figures of the magnetic order that is given, and can change much with that order.", "The remaining notes are on the crystal's structure and ground state.", "Without a U, r²SCAN+rVV10 can turn an insulating sulfide or selenide with moments into a metal, as r²SCAN did GaV₄S₈ in our tests, though most such metals had no gap in HSE06 either.", "r²SCAN+rVV10 can give a metal moments that are too large, or that the real one lacks, and can choose the wrong order."], "caution": "Some of these results are doubtful; see the notes after them.", "values": {"plasma_frequency_eV": 1.59, "rms_fermi_velocity_1e5_m_per_s": 2.7, "resistivity_times_mean_free_path_1e-16_ohm_m2": 56.0, "lowest_plasma_frequency_eV": 0.5, "highest_plasma_frequency_eV": 2.12, "resistivity_times_mean_free_path_along_best_axis_1e-16_ohm_m2": 31.7, "resistivity_times_mean_free_path_along_worst_axis_1e-16_ohm_m2": 459, "spin_polarisation_of_current_percent": 100}, "structure": {"cell": {"a": 13.009, "b": 3.499, "c": 6.026, "beta": 117.16}, "sites": [["Zr", "2a", 0, 0, 0], ["V", "2d", 0, 0.5, 0.5], ["S", "4i", 0.1207, 0, 0.7672], ["S", "4i", 0.3736, 0, 0.6928]], "relaxed_in": "r²SCAN+rVV10", "starting_structure": "a guess, made by putting other elements into a known structure and scaling its cell"}, "ground_state": {"method": "r²SCAN+rVV10", "program": "dft", "energy_above_hull_meV_per_atom": 114, "magnetic_order": "ferromagnetic", "kind_of_order_is_decided_in_this_method": false}, "notes_on_the_results": {"notes": ["The plasma frequency is 2.12 eV along b, 1.69 along c and 0.50 normal to the bc plane, with a root mean square of 1.59.", "The resistivity times λ is 31.7 × 10⁻¹⁶ Ω m² along b, 50.4 along c and 459 normal to the bc plane, with a harmonic mean of 56.0.", "The mean plasma frequency is 1.59 eV for the majority spin and 0.04 eV for the minority spin, which add in squares. In these sums the two spins have 0.27 and 0.00 states per eV and atom. With one relaxation time, the current's spin polarisation is 100%, in favour of the majority spin.", "A check of the slopes at some points suggests that the interpolation makes the plasma frequency about 4% too low.", "The remaining notes are on the crystal's structure and ground state.", "The magnetic order is undecided, since the lowest states are too close to rank with confidence."]}, "run_times": {"this_property": ["r²SCAN+rVV10 single point with band energies, 22 runs (6 atoms, 768 k-points, spin-polarised): from 14 s (bands at 176 k-points) to 31 s (bands at 1,177 k-points) on 16 vCPUs (AMD EPYC), summing to 8.7 min.", "BoltzTraP2, band interpolation and Boltzmann transport, 3 runs (6 atoms, 8 bands): from 3 s (176 irreducible k-points) to 9 s (1,334 irreducible k-points) on 4 vCPUs (AMD EPYC), summing to 15 s.", "BoltzTraP2, band interpolation and Boltzmann transport, 2 runs (6 atoms, 8 bands): 50 s (3,958 irreducible k-points) and 6.1 min (11,776 irreducible k-points) on 32 vCPUs (AMD EPYC).", "Together these used 6.1 vCPU-hours."]}}